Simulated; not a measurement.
{"formula": "Fr2KYAt6", "space_group": "Fm-3m", "property": "Bader charges", "method": {"name": "r²SCAN+rVV10, with Bader's analysis of the density", "program": "our DFT code", "known_error": "In our tests on over 100 crystals, our DFT code's and VASP's mean charges of an element differed by 0.01 e in the median, and by about 0.3 e at most, in perchlorates, where our DFT code's match a calculation with all the electrons."}, "notes": ["A Bader charge is not an oxidation state: in a salt it's usually smaller, and in an alloy it also counts how the atoms share the space.", "Our own script averages the atoms' charges, and gives any maximum of the density on a bond between two like atoms of a non-metal or metalloid to those atoms.", "The values leave out spin–orbit coupling.", "The remaining notes are on the crystal's structure and ground state.", "Nearly all the compounds of At and Fr from which the hull is built are copies of like elements' compounds, so a missing competing phase is likelier than usual.", "Spin–orbit coupling, left out unless a result names it, is strong in At. In our r²SCAN tests it raised four astatides' formation energies by 0.2 eV per At atom, lowered KAtF₄'s by as much, and narrowed the astatides' gaps by up to 0.9 eV.", "The gap in r²SCAN+rVV10 is typically 20 to 30% too narrow, by our tests.", "With spin–orbit coupling a gap in r²SCAN+rVV10 is usually too narrow, so it needn't be nearer the real one than the gap without."], "structure": {"cell": {"a": 12.836}, "sites": [["Fr", "8c", 0.25, 0.25, 0.25], ["K", "4a", 0, 0, 0], ["Y", "4b", 0.5, 0.5, 0.5], ["At", "24e", 0.26, 0, 0]], "relaxed_in": "r²SCAN+rVV10", "starting_structure": "a guess, made by putting other elements into another crystal's structure, with its cell estimated from like compounds, by learned potentials and a fit to DFT's volumes"}, "values": {"mean_charges_e": {"Fr": 0.86, "K": 0.78, "Y": 1.91, "At": -0.74}, "mean_basin_volumes_Å3": {"Fr": 53.2, "K": 20.2, "Y": 16.2, "At": 63.1}}, "ground_state": {"method": "r²SCAN+rVV10", "program": "our DFT code", "energy_above_hull_meV_per_atom": 45, "magnetic_order": "none"}, "run_times": {"this_property": ["Our DFT code, r²SCAN+rVV10 single point with Bader charges (10 atoms, 4×4×4 k-mesh): 38 s on 4 vCPUs (Intel Xeon)."]}}